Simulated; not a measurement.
{"series": "Selective deposition: each precursor on a layer of PhSH [benzenethiol] on bare Mo(110)", "what_changes": "the precursor", "about": "These values are gathered from the members' own records, and the series may have further members that aren't given here. A pair of members is compared in the methods that have both. The methods disagree on it if two put it in opposite orders, each by more than any stated margin, and it's otherwise too close to tell if one is within that margin. Signs are counted likewise. A percentage is null where the mean size is within the margin. Agreement between methods doesn't show that they're right.", "quantities": [{"quantity": "the energy of the fastest reaction's top on the full layer, from the reactants, in eV", "methods_and_checks": ["Plane-wave PAW DFT on slabs in the DFT code. Learned potentials proposed the structures, r²SCAN+rVV10 converged them, and any other method is a single point on those. Energies have no zero-point terms. Each member has the fastest of its searched reactions, by transition-state theory at 250 °C and 10 Pa, so the sort can change along the series. A product can fall back until its by-product leaves, or until a further step uses it up, which is assumed to take a second. An H atom that splits off an arriving molecule on a metal is assumed not to return. The layer is one packing in a small periodic cell, on an ideal slab, and a missing molecule repeats in every cell. A real layer has a range of gaps, and boundaries and dirt, and can spread aside to make room. A co-reactant can also change it, as by hydrolysing a silane's remaining ligands. So these numbers don't say whether a real film grows. No barrier in a layer has been checked against a measurement. Forty cases on layers were searched again, from another seed and with twice the effort. In r²SCAN+rVV10, 76 bound states moved by 0.06 eV on average (5% of the binding), and three were lower by 0.2 to 0.9 eV. 126 reactions' tops moved by 0.15 eV (13% of their mean distance from the gas's level): 12 were lower by 0.2 to 1.3 eV, and 14 higher by 0.2 to 1.0. So the fastest rate at 250 °C moved over a hundredfold on 17 of 75 faces. Both searches share their potentials and their rules for sites, and can miss the same path. These are calculated steps on ideal slabs, and no forecast of whether or where a film grows, even where the methods agree. A rule that we built on such steps called 22 of 50 published cases of selective deposition rightly (44%), where always saying “no selectivity” gets 25."], "members": [{"member": "Mo(CO)₆ [hexacarbonylmolybdenum]", "note": "[C₆H₅S]* + Mo(CO)₆ → [C₆H₅S]Mo(CO)₅* + CO, where the inhibitor's group is in square brackets.", "r²SCAN+rVV10": 0.39, "rev-vdW-DF2": 0.56, "optB88-vdW": 0.44}, {"member": "MoCl₅ [molybdenum pentachloride]", "note": "MoCl₅ → MoCl₄* + Cl*. It's taken to have no barrier, which DFT didn't test. Somewhere on its path inhibitors have moved across the face, with no barrier calculated for that."}, {"member": "MoO₂Cl₂ [dichlorodioxomolybdenum]", "note": "MoO₂Cl₂ → MoO₂Cl* + Cl*. Somewhere on its path inhibitors have moved across the face, with no barrier calculated for that.", "r²SCAN+rVV10": -1.93, "rev-vdW-DF2": -1.58, "optB88-vdW": -1.63}], "agreement": {"margin": 0.1, "all methods": {"on_each_member's_sign": {"agree": 2, "disagree": 0}, "on_each_pair's_order": {"agree": 1, "disagree": 0}}, "rev-vdW-DF2 against r²SCAN+rVV10": {"on_each_member's_sign": {"agree": 2, "disagree": 0}, "on_each_pair's_order": {"agree": 1, "disagree": 0}, "mean_difference": 0.26, "mean_absolute_difference_as_percent_of_the_mean_size": 22.4, "mean_absolute_difference_in_changes_between_members_as_percent_of_their_mean_size": 7.8}, "optB88-vdW against r²SCAN+rVV10": {"on_each_member's_sign": {"agree": 2, "disagree": 0}, "on_each_pair's_order": {"agree": 1, "disagree": 0}, "mean_difference": 0.175, "mean_absolute_difference_as_percent_of_the_mean_size": 15.1, "mean_absolute_difference_in_changes_between_members_as_percent_of_their_mean_size": 10.8}}}, {"quantity": "the whole precursor's adsorption energy on the layer with one molecule missing, in eV", "methods_and_checks": ["Plane-wave PAW DFT on slabs in the DFT code. Learned potentials proposed the structures, r²SCAN+rVV10 converged them, and any other method is a single point on those. Energies have no zero-point terms. Each member has the fastest of its searched reactions, by transition-state theory at 250 °C and 10 Pa, so the sort can change along the series. A product can fall back until its by-product leaves, or until a further step uses it up, which is assumed to take a second. An H atom that splits off an arriving molecule on a metal is assumed not to return. The layer is one packing in a small periodic cell, on an ideal slab, and a missing molecule repeats in every cell. A real layer has a range of gaps, and boundaries and dirt, and can spread aside to make room. A co-reactant can also change it, as by hydrolysing a silane's remaining ligands. So these numbers don't say whether a real film grows. No barrier in a layer has been checked against a measurement. Forty cases on layers were searched again, from another seed and with twice the effort. In r²SCAN+rVV10, 76 bound states moved by 0.06 eV on average (5% of the binding), and three were lower by 0.2 to 0.9 eV. 126 reactions' tops moved by 0.15 eV (13% of their mean distance from the gas's level): 12 were lower by 0.2 to 1.3 eV, and 14 higher by 0.2 to 1.0. So the fastest rate at 250 °C moved over a hundredfold on 17 of 75 faces. Both searches share their potentials and their rules for sites, and can miss the same path. These are calculated steps on ideal slabs, and no forecast of whether or where a film grows, even where the methods agree. A rule that we built on such steps called 22 of 50 published cases of selective deposition rightly (44%), where always saying “no selectivity” gets 25."], "members": [{"member": "Mo(CO)₆ [hexacarbonylmolybdenum]", "r²SCAN+rVV10": -5.26, "rev-vdW-DF2": -4.77, "optB88-vdW": -4.52}, {"member": "MoCl₅ [molybdenum pentachloride]", "r²SCAN+rVV10": -7.04, "rev-vdW-DF2": -6.48, "optB88-vdW": -6.41}, {"member": "MoO₂Cl₂ [dichlorodioxomolybdenum]", "r²SCAN+rVV10": -4.79, "rev-vdW-DF2": -4.32, "optB88-vdW": -4.33}], "agreement": {"margin": 0.1, "all methods": {"on_each_member's_sign": {"agree": 3, "disagree": 0}, "on_each_pair's_order": {"agree": 3, "disagree": 0}}, "rev-vdW-DF2 against r²SCAN+rVV10": {"on_each_member's_sign": {"agree": 3, "disagree": 0}, "on_each_pair's_order": {"agree": 3, "disagree": 0}, "mean_difference": 0.507, "mean_absolute_difference_as_percent_of_the_mean_size": 8.9, "mean_absolute_difference_in_changes_between_members_as_percent_of_their_mean_size": 4.0}, "optB88-vdW against r²SCAN+rVV10": {"on_each_member's_sign": {"agree": 3, "disagree": 0}, "on_each_pair's_order": {"agree": 3, "disagree": 0}, "mean_difference": 0.61, "mean_absolute_difference_as_percent_of_the_mean_size": 10.7, "mean_absolute_difference_in_changes_between_members_as_percent_of_their_mean_size": 12.4}}}, {"quantity": "the whole precursor's adsorption energy on the full layer, in eV", "methods_and_checks": ["Plane-wave PAW DFT on slabs in the DFT code. Learned potentials proposed the structures, r²SCAN+rVV10 converged them, and any other method is a single point on those. Energies have no zero-point terms. Each member has the fastest of its searched reactions, by transition-state theory at 250 °C and 10 Pa, so the sort can change along the series. A product can fall back until its by-product leaves, or until a further step uses it up, which is assumed to take a second. An H atom that splits off an arriving molecule on a metal is assumed not to return. The layer is one packing in a small periodic cell, on an ideal slab, and a missing molecule repeats in every cell. A real layer has a range of gaps, and boundaries and dirt, and can spread aside to make room. A co-reactant can also change it, as by hydrolysing a silane's remaining ligands. So these numbers don't say whether a real film grows. No barrier in a layer has been checked against a measurement. Forty cases on layers were searched again, from another seed and with twice the effort. In r²SCAN+rVV10, 76 bound states moved by 0.06 eV on average (5% of the binding), and three were lower by 0.2 to 0.9 eV. 126 reactions' tops moved by 0.15 eV (13% of their mean distance from the gas's level): 12 were lower by 0.2 to 1.3 eV, and 14 higher by 0.2 to 1.0. So the fastest rate at 250 °C moved over a hundredfold on 17 of 75 faces. Both searches share their potentials and their rules for sites, and can miss the same path. These are calculated steps on ideal slabs, and no forecast of whether or where a film grows, even where the methods agree. A rule that we built on such steps called 22 of 50 published cases of selective deposition rightly (44%), where always saying “no selectivity” gets 25."], "members": [{"member": "MoCl₅ [molybdenum pentachloride]", "r²SCAN+rVV10": -2.33, "rev-vdW-DF2": -1.87, "optB88-vdW": -2.08}, {"member": "MoO₂Cl₂ [dichlorodioxomolybdenum]", "r²SCAN+rVV10": -2.33, "rev-vdW-DF2": -1.97, "optB88-vdW": -2.04}], "agreement": {"margin": 0.1, "all methods": {"on_each_member's_sign": {"agree": 2, "disagree": 0}, "on_each_pair's_order": {"agree": 0, "disagree": 0, "too_close_to_tell": 1}}, "rev-vdW-DF2 against r²SCAN+rVV10": {"on_each_member's_sign": {"agree": 2, "disagree": 0}, "on_each_pair's_order": {"agree": 0, "disagree": 0, "too_close_to_tell": 1}, "mean_difference": 0.41, "mean_absolute_difference_as_percent_of_the_mean_size": 17.6, "mean_absolute_difference_in_changes_between_members_as_percent_of_their_mean_size": null}, "optB88-vdW against r²SCAN+rVV10": {"on_each_member's_sign": {"agree": 2, "disagree": 0}, "on_each_pair's_order": {"agree": 0, "disagree": 0, "too_close_to_tell": 1}, "mean_difference": 0.27, "mean_absolute_difference_as_percent_of_the_mean_size": 11.6, "mean_absolute_difference_in_changes_between_members_as_percent_of_their_mean_size": null}}}]}